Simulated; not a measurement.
{"series": "Adsorption of NH on monoclinic HfO₂(-111)", "what_changes": "how the surface is ended", "about": "These values are gathered from the members' own records, and the series may have further members that aren't given here. A pair of members is compared in the methods that have both. The methods disagree on it if two put it in opposite orders, each by more than any stated margin, and it's otherwise too close to tell if one is within that margin. Signs are counted likewise. A percentage is null where the mean size is within the margin. Agreement between methods doesn't show that they're right.", "quantities": [{"quantity": "adsorption energy, in eV", "methods_and_checks": ["Plane-wave PAW DFT, with one adsorbate in a periodic slab's cell. A learned potential proposed the poses, r²SCAN+rVV10 relaxed the best, and the other functionals took its lowest structure, which they relaxed again on metals and left as it was elsewhere, so another form may be lower in them. Each value is for the lowest structure found in which the adsorbate stays whole, counted from the clean slab and the free adsorbate, and is negative for binding. A member that reacted in every start, or in effect in its lowest structure, is missing. Reactions weren't searched for and no barrier was calculated, so a member with no remark on a lower product may be only metastable too. Members can also differ in their cell, as each one's coverage shows, and unlike surfaces in their slab's thickness and in how fully they're ended."], "members": [{"member": "bare monoclinic HfO₂(-111)", "note": "0.8 per nm²; N bonded to the surface's Hf at 2.25 Å; its class is unchecked against measurements", "r²SCAN+rVV10": -2.38, "rev-vdW-DF2": -2.54, "RPBE-D3": -2.17, "HSE06-D3": -2.41, "ωB97M-V": -2.42}, {"member": "fluorinated monoclinic HfO₂(-111), with 18.3 F per nm²", "note": "0.8 per nm²; N bonded to the surface's Hf at 2.21 Å, with 4 Hf–O and 2 Hf–F bonds of the slab opened, reaching below the outermost atoms; counted from a metastable form of the clean slab; its class is unchecked against measurements", "r²SCAN+rVV10": -1.48, "rev-vdW-DF2": -1.89, "RPBE-D3": -1.92, "HSE06-D3": -1.66, "ωB97M-V": -1.45}, {"member": "hydroxylated monoclinic HfO₂(-111), with 2.3 terminal OH and 2.3 bridging OH per nm²", "note": "0.8 per nm²; N bonded to the surface's Hf at 2.16 Å; its class is unchecked against measurements", "r²SCAN+rVV10": -2.07, "rev-vdW-DF2": -2.23, "RPBE-D3": -1.86, "HSE06-D3": -2.09, "ωB97M-V": -2.05}], "agreement": {"margin": 0.05, "all methods": {"on_each_member's_sign": {"agree": 3, "disagree": 0}, "on_each_pair's_order": {"agree": 2, "disagree": 1}}, "rev-vdW-DF2 against r²SCAN+rVV10": {"on_each_member's_sign": {"agree": 3, "disagree": 0}, "on_each_pair's_order": {"agree": 3, "disagree": 0}, "mean_difference": -0.243, "mean_absolute_difference_as_percent_of_the_mean_size": 12.3, "mean_absolute_difference_in_changes_between_members_as_percent_of_their_mean_size": 27.8}, "RPBE-D3 against r²SCAN+rVV10": {"on_each_member's_sign": {"agree": 3, "disagree": 0}, "on_each_pair's_order": {"agree": 2, "disagree": 1}, "mean_difference": -0.00667, "mean_absolute_difference_as_percent_of_the_mean_size": 14.5, "mean_absolute_difference_in_changes_between_members_as_percent_of_their_mean_size": 72.2}, "HSE06-D3 against r²SCAN+rVV10": {"on_each_member's_sign": {"agree": 3, "disagree": 0}, "on_each_pair's_order": {"agree": 3, "disagree": 0}, "mean_difference": -0.0767, "mean_absolute_difference_as_percent_of_the_mean_size": 3.9, "mean_absolute_difference_in_changes_between_members_as_percent_of_their_mean_size": 17.8}, "ωB97M-V against r²SCAN+rVV10": {"on_each_member's_sign": {"agree": 3, "disagree": 0}, "on_each_pair's_order": {"agree": 3, "disagree": 0}, "mean_difference": 0.00333, "mean_absolute_difference_as_percent_of_the_mean_size": 1.5, "mean_absolute_difference_in_changes_between_members_as_percent_of_their_mean_size": 7.8}}}]}